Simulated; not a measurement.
{"property": "local vibrational modes of a defect", "host": "silicon", "formula": "Si", "defect": "B on a site of Si paired with Ge on a site of Si", "symbol": "B_Si–Ge_Si", "charge": "-1", "space_group_of_the_host": "Fd-3m", "series": ["Local modes of B on a site of Si paired with another defect, in silicon", "Local modes of B_Si–Ge_Si in silicon, by charge", "Local modes of B_Si–Ge_Si(-1) across hosts"], "method": "Every value is calculated by DFT, and not measured, in the plane-wave PAW program VASP 6.6.1, and is in the meta-GGA r²SCAN unless it's under another method's name. The cell has 216 sites, on the lattice of r²SCAN in our DFT code, with one mean-value k-point, a cutoff of 500 eV and the PAW files B_GW, Ge_d and Si. Its charge has a uniform background, and its forces no correction for that. Each run began with a rough one in PBEsol, from neutral atoms, whose mismatch in charge can set off a BRMIX warning there. The form and spin that it starts from were the lowest at this charge in HSE06, in a search of many sites, shapes and spins in our DFT code, on an earlier build, in which this charge is stable for some Fermi levels. That leaves out states whose carrier spreads into the host's bands. Such a search misses a lower form in about 4% of cases. r²SCAN relaxed that start, and moved the light atom (B#1) by ±0.02 Å along three axes. The other force constants began as the perfect supercell's in r²SCAN, with guessed springs for new bonds. Those that a local mode needs were then calculated, by further moves along it, until at least 95% of it lay along calculated moves. That analysis is by our own code. To compare methods, r²SCAN, the screened hybrid HSE06 and the GGAs PBEsol and RPBE were each set to relax the defect in a cell of 64 sites with one k-point, and to move it there along the highest of those modes, up to three (only the highest of a degenerate set), allowing for a small change in their shape. All keep that one lattice. Each method's own would change its values. There is no dispersion term, spin–orbit coupling, temperature or zero-point expansion of the lattice.", "lab_check": "For modes of heavier atoms, r²SCAN passed a check against 45 measured lines in semiconductors, with none in an oxide. It found no mode for one. Its harmonic values of the rest were 2.0% off on average and 9% at worst, and its changes between defects in one host were 8% off, with the right sign in 269 of the 270 that were over 3%. HSE06 was about 2% off, and PBEsol and RPBE 3 to 4% too low. Over both H and heavier atoms, 45 isotope shifts were 4.6% off. Most of the measured lines were read in abstracts, reviews and tables, and no mode in a gap of the host's bands was among them.", "known_error": "In four defects in silicon, a 2×2×2 k-mesh changed the local modes in this cell by at most 1.3%. But it changed the two of H beside Pt by 6% and 25%, and H beside Ag didn't converge on it, so a defect with a deep level and a soft bond can be much further off. Harder PAW files at 950 eV changed 115 defects' modes by 0.5% on average and 7% at most. Moving every atom changed three defects' by at most 0.2%. A mode near a band's edge can count as local in one cell and not in another, and one can be missed if it's weakly localised, above all in a gap, or if it lies mostly on a displaced neighbour. Under 1,000 cm⁻¹ HSE06's values, which come from its forces, are now and then rough. ", "definitions": "A local mode here lies outside the perfect crystal's phonon bands (over 1% above their top, or in a gap and 2.5% clear of them), and has at least 30% of its kinetic energy on the light atoms and their neighbours. The defect's other atoms may have modes of their own, which are given apart, and only where they were calculated and lie over 2% above the bands. The point group is that of the atoms within about 3 Å of the defect, to 0.05 Å. Modes that it makes degenerate are given as one, at their mean, since the cell's shape and its k-points can split them, and can lower the point group too. Wavenumbers are harmonic unless they're called anharmonic, and are for each element's commonest isotope. Whether a mode shows in infrared absorption or Raman scattering isn't calculated. A light atom's force constants and own wavenumbers are with every other atom held, along its three principal axes, and aren't lines of a spectrum. Its quartiles are those of the wavenumbers among which its kinetic energy along that axis is shared once all atoms move. Inside the host's bands these are rough, since they rest mostly on the perfect crystal's force constants, and are no sharp lines. A small v is a vacancy.", "structure_in_r²SCAN": {"shape": "One Ge lies on a 4-fold site of Si, with 1 B at 2.15 Å and 3 Si at 2.42 Å. One B lies on a 4-fold site of Si, with 3 Si at 2.08 Å and 1 Ge at 2.15 Å. Those two atoms are 2.15 Å apart.", "point_group": "C3v", "atoms_Å": {"B#1": "0.000 0.000 0.000", "Si#2": "1.179 -1.236 -1.181", "Si#3": "-1.236 1.179 -1.181", "Si#4": "1.181 1.181 1.236", "Ge#5": "-1.243 -1.243 1.240"}, "largest_force_left_eV/Å": 0.007}, "electrons_in_r²SCAN": {"net_spin_μB": 0, "least_gap_within_one_spin_at_the_k_point_eV": 1.09, "energies_of_other_net_spins_above_it_unrelaxed_with_64_sites_and_one_k_point_eV": {"2 μB": 1.28}}, "top_of_the_host's_phonon_bands_in_r²SCAN": "519 cm⁻¹, from the force constants of a perfect cell of 216 sites.", "local_modes": [{"r²SCAN_wavenumber_cm⁻¹": 626, "degeneracy": 2, "split_in_this_cell_into_cm⁻¹": [627, 626], "lies": "21% above the host's phonon bands", "shares_of_its_kinetic_energy": {"B#1": 0.8, "Si#2": 0.06, "Si#3": 0.06, "Si#4": 0.06}, "isotopes_in_r²SCAN": [{"change": "¹⁰B in place of ¹¹B at B#1", "wavenumber_cm⁻¹": 651, "shift_cm⁻¹": 24.5}], "by_method_with_64_sites_and_one_k_point_cm⁻¹": {"r²SCAN": 627, "HSE06": 642, "PBEsol": 635, "RPBE": 636}, "methods'_range_as_%_of_their_mean": 2.4}, {"r²SCAN_wavenumber_cm⁻¹": 567, "degeneracy": 1, "lies": "9% above the host's phonon bands", "shares_of_its_kinetic_energy": {"B#1": 0.82, "Si#4": 0.04, "Si#2": 0.04, "Si#3": 0.04, "Ge#5": 0.03}, "moves_for_a_longest_of_1": {"B#1": "0.58 0.58 -0.57", "Si#2": "-0.10 0.01 0.10", "Si#3": "0.01 -0.10 0.10", "Si#4": "-0.10 -0.10 -0.01", "Ge#5": "-0.04 -0.04 0.04"}, "changes_of_bonds_with_those_moves": {"B#1–Si#2": -0.43, "B#1–Si#3": -0.42, "B#1–Si#4": -0.43, "B#1–Ge#5": 1.07}, "direction_of_B#1's_move": "0° from a ⟨111⟩ direction", "isotopes_in_r²SCAN": [{"change": "¹⁰B in place of ¹¹B at B#1", "wavenumber_cm⁻¹": 590, "shift_cm⁻¹": 23.0}], "by_method_with_64_sites_and_one_k_point_cm⁻¹": {"r²SCAN": 547, "HSE06": 555, "PBEsol": 548, "RPBE": 543}, "methods'_range_as_%_of_their_mean": 2.2}], "light_atoms_in_r²SCAN": [{"atom": "B#1", "neighbours_Å": {"Si#2": 2.077, "Si#3": 2.077, "Si#4": 2.078, "Ge#5": 2.151}, "principal_axes": [{"axis": "0.72 -0.69 0.05", "force_constant_eV/Å²": 13.4, "own_wavenumber_cm⁻¹": 575, "quartiles_cm⁻¹": [630, 630, 630]}, {"axis": "0.37 0.45 0.81", "force_constant_eV/Å²": 13.4, "own_wavenumber_cm⁻¹": 574, "quartiles_cm⁻¹": [630, 630, 630]}, {"axis": "0.58 0.57 -0.58", "force_constant_eV/Å²": 11.5, "own_wavenumber_cm⁻¹": 534, "quartiles_cm⁻¹": [570, 570, 570]}]}], "bonds_by_method_with_64_sites_and_one_k_point_Å": {"mean from B#1 to Si#2, Si#3 and Si#4": {"r²SCAN": 2.083, "HSE06": 2.081, "PBEsol": 2.072, "RPBE": 2.077}}, "host_crystal": {"primitive_cell_Å": ["0.0000 2.7221 -2.7221", "-2.7221 -2.7221 0.0000", "0.0000 2.7221 2.7221"], "supercell_matrices": {"216 sites": [[-3, -6, -3], [-3, 0, 3], [-3, 0, -3]], "64 sites": [[-2, -4, -2], [-2, 0, 2], [-2, 0, -2]]}}, "run_times": ["r²SCAN relaxation, force constants and local modes, in VASP, in the main cell (216 atoms): 2,587 s on 32 vCPUs (AMD EPYC).", "r²SCAN relaxation and displacements, in VASP, in the small cell (64 atoms): 273 s on 16 vCPUs (AMD EPYC).", "HSE06 relaxation and displacements, in VASP, in the small cell (64 atoms): 607 s on 16 vCPUs (AMD EPYC).", "PBEsol relaxation and displacements, in VASP, in the small cell (64 atoms): 106 s on 16 vCPUs (AMD EPYC).", "RPBE relaxation and displacements, in VASP, in the small cell (64 atoms): 83 s on 16 vCPUs (AMD EPYC).", "r²SCAN single point at another spin, in VASP, in the small cell (64 atoms): 49 s on 16 vCPUs (AMD EPYC)."]}